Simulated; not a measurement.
{"title": "Native point defects in HfAl", "crystal": {"formula": "HfAl", "structure": "CrB type", "space group": "Cmcm (63)", "r²SCAN conventional cell's edges in Å, and its angles": [3.25, 10.82, 4.272, 90.0, 90.0, 90.0]}, "method": "Plane-wave PAW DFT in our DFT code, in a periodic cell of 96 sites, at the perfect crystal's lattice at 0 K, with no spin–orbit coupling or zero-point energy. The learned potential PET-MAD proposed the starting structures, and gives none of the values. Structures and vibrations are r²SCAN's, without spin, with 0.25 eV of Gaussian smearing and k-points about 0.24 Å⁻¹ apart. Energies are single points on an interpolated mesh that is three times as fine, extrapolated from 0.15 eV of smearing to none, each with a search for lower electronic and magnetic states at 0.37 Å⁻¹. PBEsol and RPBE take those structures, scaled to their own volumes of the crystal. The smooth cutoff's middle is 360 eV in r²SCAN and 360 eV in the others. Each energy is corrected to zero pressure, by r²SCAN's stress and bulk modulus. The vibrations of 2 higher forms were run separately, in 18 minutes on an H100, and aren't among its listed runs.", "lab_check": "This method missed its lab check. The main method differed from the measured values of 12 energies of vacancies' formation and migration by 12% on average; 5 elements' activation energies of self-diffusion by 3% on average; 5 elements' diffusion coefficients at high temperatures by a factor of 6.9 on average (all too low); 7 tracers' activation energies in compounds by 27% on average (5 too high); and 4 tracers' diffusion coefficients in compounds by a factor of 110 on average (all too low). Those are in Al, Co, Cu, Mo, MoSi2, Ni2Si, Ni3Al, NiAl, TiAl and W, and we found no firm value for Ru, Rh or Ir. Only the compounds' tracers were outside our limits. Compounds were taken as exactly stoichiometric, though a slight excess of one element can move their energies by more than these misses.", "our_tests": "In r²SCAN, in five or six crystals of high symmetry, cells of over twice the size moved 24 single defects' formation energies by 2% on average (0.13 eV at most), and 10 vacancies' barriers by 2% (0.08 eV). One of those cells' 9 searches for an interstitial missed its lowest form, by 0.2 eV. Denser k-points moved such energies by under 1% on average, and prefactors by up to threefold. A second search, on another potential, repeated 20 of 20 defects' barriers, and VASP's single points differed on 13 by under 1% on average (0.04 eV at most). A search can still miss a lower form or route. ", "about": "Defects are dilute and in equilibrium, which a real film may be far from at 400 °C or less. All methods take their entropies from r²SCAN's classical harmonic vibrations, with any under 1.0 THz raised to that, and with an even thermal expansion to first order. Electrons' and spins' entropies are left out. A compound's formation energies are effective ones: the slope of the Arrhenius plot of a defect's number at 300 °C, at a fixed composition, which is about zero for the defect that holds an excess. An excess of either element is held in solution, though a real crystal may shed it as another phase. Lengths are in Å, volumes in Å³, charges in e and moments in μB. Bader charges are rough, and are left out where the program found their basins unstable.", "search": "Each unlike site's vacancy or antisite was shaken, and an extra atom was tried in the holes and as dumbbells. DFT relaxed the lowest few of each. A compound's vacancy may fall lower by taking in an atom of the other element, which isn't sought here.", "supercell": [[-9.7495, 0.0, 8.5434], [-9.7495, 0.0, -8.5434], [0.0, -10.8201, -8.5434]], "perfect crystal, in r²SCAN": {"Al": {}, "Hf": {}}, "sets of far-apart defects that keep the composition, eV": {"the vacancies of one formula unit": {"r²SCAN": 5.3, "PBEsol": 5.17, "RPBE": 4.71}, "one antisite of each kind": {"r²SCAN": 2.68, "PBEsol": 2.35, "RPBE": 2.38}, "Hf's vacancy and interstitial": {"r²SCAN": 7.43, "PBEsol": 6.88, "RPBE": 6.79}, "Al's vacancy and interstitial": {"r²SCAN": 5.55, "PBEsol": 5.32, "RPBE": 5.05}}, "defects": [{"defect": "Al vacancy", "stoichiometric": {"effective formation energy, eV": {"r²SCAN": 2.27, "PBEsol": 2.23, "RPBE": 2.0}, "log10 of its share of the sites at 400 °C": {"r²SCAN": -16.1, "PBEsol": -15.8, "RPBE": -14.1}}, "0.2 at.% more Al": {"effective formation energy, eV": {"r²SCAN": 2.94, "PBEsol": 2.81, "RPBE": 2.6}, "log10 of its share of the sites at 400 °C": {"r²SCAN": -19.6, "PBEsol": -18.6, "RPBE": -17.0}}, "0.2 at.% more Hf": {"effective formation energy, eV": {"r²SCAN": 1.6, "PBEsol": 1.64, "RPBE": 1.41}, "log10 of its share of the sites at 400 °C": {"r²SCAN": -12.7, "PBEsol": -13.0, "RPBE": -11.3}}, "r²SCAN relaxation volume": -3.9, "in r²SCAN": {"parts": [{"part": "Al vacancy", "neighbours": {"Al": "2 at 2.55, 2 at 3.34", "Hf": "4 at 2.81, 1 at 2.91, 2 at 3.00"}, "neighbours in the perfect cell": {"Al": "2 at 2.62, 2 at 3.25", "Hf": "4 at 2.86, 1 at 2.89, 2 at 3.00"}}]}, "structure": {"elements, in order": "Al47Hf48", "positions": [[-16.2502, -4.7037, -1.122], [-14.6265, -0.758, 1.0627], [-14.6205, -10.0593, -5.3416], [-12.9092, -6.1651, -3.2041], [-13.003, -4.6477, -1.0784], [-11.3573, -0.7478, -3.2038], [-11.3724, -10.0563, -9.613], [-11.3742, -0.765, 1.0678], [-11.3763, -10.0566, -5.3381], [-11.3914, -0.7482, 5.3395], [-11.3762, -10.0565, -1.0694], [-9.7016, -6.1685, -7.4928], [-9.7383, -4.6528, -5.3466], [-9.766, -6.1759, -3.2039], [-9.7385, -4.6529, -1.0609], [-9.701, -6.1688, 1.0854], [-9.7449, -4.6481, 3.2143], [-8.1284, -0.7628, -3.2038], [-8.1283, -10.0594, -9.6092], [-8.1218, -0.7582, 1.0731], [-8.1102, -10.0603, -5.3439], [-8.1151, -0.7625, 5.3398], [-8.11, -10.0603, -1.0636], [-6.4994, -6.1708, -7.4992], [-6.4994, -4.6474, -5.3438], [-6.4997, -6.1617, -3.2038], [-6.4995, -4.6473, -1.0638], [-16.2494, -6.1706, -7.4517], [-16.2482, -4.704, -5.285], [-4.8703, -0.7629, -3.2038], [-4.871, -10.059, -9.609], [-4.8771, -0.7579, 1.0733], [-4.8894, -10.06, -5.3439], [-14.6339, -0.7619, -3.2038], [-14.639, -10.06, -9.6071], [-3.299, -6.1691, -7.4935], [-3.2613, -4.6531, -5.3469], [-3.2339, -6.1762, -3.2037], [-3.2613, -4.653, -1.0607], [-13.048, -6.1687, -7.4579], [-13.0035, -4.6479, -5.329], [-11.3742, -0.7646, -7.4753], [-11.3723, -10.0561, -13.8812], [-9.8403, -6.1655, -11.7471], [-9.7454, -4.648, -9.6217], [-8.1221, -0.758, -7.4807], [-8.1283, -10.059, -13.8851], [-6.4989, -9.0841, -11.7468], [-16.249, -1.7937, -1.076], [-14.6362, -3.6395, 1.0585], [-14.6341, -7.1645, -5.2777], [-13.021, -9.0295, -3.2035], [-12.9954, -1.7622, -1.0781], [-11.3542, -3.6251, -3.2039], [-11.3894, -7.1776, -9.565], [-11.3744, -3.6564, 1.0681], [-11.3597, -7.1778, -5.3857], [-1.6456, -3.6254, -3.2038], [-11.3599, -7.1779, -1.0225], [-9.7477, -9.0503, -7.4757], [-9.7478, -1.7702, -5.3452], [-9.7326, -9.0596, -3.2037], [-9.7479, -1.7704, -1.0624], [-9.7478, -9.0505, 1.0681], [-9.7533, -1.7628, 3.2135], [-8.1277, -3.6468, -3.2038], [-8.1153, -7.1649, -9.6724], [-8.1128, -3.6398, 1.0771], [-8.118, -7.1749, -5.3317], [-17.8859, -3.6535, -3.2041], [-8.1178, -7.1749, -1.0761], [-6.4998, -9.0434, -7.493], [-6.4996, -1.759, -5.3417], [-6.4998, -9.0438, -3.2038], [-6.4993, -1.7588, -1.0662], [-16.2491, -9.0434, -7.4579], [-6.4997, -1.7939, 3.2122], [-4.8715, -3.6468, -3.2036], [-4.885, -7.1637, -9.675], [-4.8866, -3.6398, 1.077], [-4.8815, -7.1749, -5.3315], [-14.6125, -3.6526, -3.2032], [-14.6311, -7.1748, -9.6192], [-3.2511, -9.0505, -7.4751], [-13.0005, -1.7707, 3.1977], [-13.016, -9.0597, -11.7471], [-3.2511, -1.7703, -1.0619], [-13.0009, -9.0506, -7.4756], [-12.9953, -1.762, -5.3296], [-11.3745, -3.6561, -7.4753], [-1.6398, -7.1775, -5.3858], [-9.727, -9.0293, -11.747], [-9.7536, -1.7625, -9.6209], [-8.1129, -3.6396, -7.484], [-17.8645, -7.1639, -5.2778]]}}, {"defect": "Hf vacancy", "stoichiometric": {"effective formation energy, eV": {"r²SCAN": 3.03, "PBEsol": 2.94, "RPBE": 2.71}, "log10 of its share of the sites at 400 °C": {"r²SCAN": -21.6, "PBEsol": -20.9, "RPBE": -19.1}}, "0.2 at.% more Al": {"effective formation energy, eV": {"r²SCAN": 2.36, "PBEsol": 2.35, "RPBE": 2.11}, "log10 of its share of the sites at 400 °C": {"r²SCAN": -18.1, "PBEsol": -18.1, "RPBE": -16.3}}, "0.2 at.% more Hf": {"effective formation energy, eV": {"r²SCAN": 3.7, "PBEsol": 3.53, "RPBE": 3.3}, "log10 of its share of the sites at 400 °C": {"r²SCAN": -25.0, "PBEsol": -23.7, "RPBE": -22.0}}, "r²SCAN relaxation volume": -3.8, "in r²SCAN": {"parts": [{"part": "Hf vacancy", "neighbours": {"Al": "4 at 2.71, 1 at 2.83, 2 at 2.96", "Hf": "2 at 3.28, 4 at 3.33"}, "neighbours in the perfect cell": {"Al": "4 at 2.86, 1 at 2.89, 2 at 3.00", "Hf": "2 at 3.25, 4 at 3.28"}}]}, "structure": {"elements, in order": "Al48Hf47", "positions": [[-16.2492, -6.226, -3.2037], [-16.2493, -4.6609, -1.0769], [-14.6171, -0.7482, 1.081], [-14.7913, -10.0247, -5.2755], [-13.0538, -6.1871, -3.2038], [-13.0026, -4.6593, -1.0682], [-11.3936, -0.7574, -3.2038], [-11.4263, -10.0572, -9.6067], [-11.3746, -0.757, 1.0679], [-11.3227, -10.0572, -5.3442], [-11.3551, -0.7573, 5.3396], [-11.3227, -10.0573, -1.0632], [-9.7934, -6.169, -7.4587], [-9.7544, -4.6312, -5.3352], [-9.7349, -6.1534, -3.2038], [-9.7545, -4.6312, -1.0723], [-9.7937, -6.169, 1.0511], [-9.7464, -4.6592, 3.204], [-8.0549, -0.7619, -3.2038], [-7.9576, -10.0247, -9.6753], [-8.1317, -0.7482, 1.0548], [-8.1579, -10.0644, -5.3396], [-8.1279, -0.7624, 5.3396], [-8.1578, -10.0644, -1.0679], [-6.4998, -6.1748, -7.4703], [-6.4997, -4.6742, -5.3395], [-6.4997, -6.1933, -3.2038], [-6.4996, -4.6743, -1.068], [-16.2492, -6.1749, -7.4806], [-16.2493, -4.661, -5.3306], [-4.9444, -0.7621, -3.2037], [-5.0422, -10.0245, -9.6754], [-4.8678, -0.748, 1.0546], [-4.8415, -10.0644, -5.3397], [-14.6209, -0.7624, -3.2038], [-14.591, -10.0644, -9.6113], [-3.2057, -6.1691, -7.4587], [-3.2449, -4.6312, -5.3353], [-3.2645, -6.1533, -3.2038], [-3.245, -4.6312, -1.0723], [-12.9555, -6.169, -7.4922], [-13.0027, -4.6592, -5.3393], [-11.3744, -0.7571, -7.4754], [-11.4262, -10.0573, -13.8876], [-9.6952, -6.187, -11.7471], [-9.7462, -4.6592, -9.6116], [-8.1316, -0.7481, -7.4622], [-7.9574, -10.0246, -13.8188], [-16.2492, -1.7516, -1.0568], [-14.6261, -3.6557, 1.063], [-14.6049, -7.1611, -5.3902], [-12.9716, -9.0706, -3.2036], [-13.0006, -1.7848, -1.0679], [-11.3872, -3.6485, -3.2038], [-11.3602, -7.1789, -9.6413], [-11.3744, -3.6273, 1.0679], [-11.3888, -7.1789, -5.3097], [-1.6122, -3.6485, -3.2037], [-11.3888, -7.1791, -1.0981], [-9.7309, -9.0589, -7.5284], [-9.7351, -1.7261, -5.3192], [-9.7469, -9.0332, -3.2036], [-9.735, -1.726, -1.0885], [-9.7308, -9.0589, 1.1209], [-9.7483, -1.7848, 3.2036], [-8.1101, -3.6486, -3.2037], [-8.1441, -7.1611, -9.5607], [-8.1228, -3.6558, 1.0729], [-8.1325, -7.1757, -5.3448], [-17.873, -3.6394, -3.2038], [-8.1326, -7.1756, -1.0628], [-6.4997, -9.0558, -7.4196], [-6.4996, -1.8268, -5.384], [-6.4996, -9.0793, -3.2038], [-6.4997, -1.8269, -1.0237], [-16.2491, -9.056, -7.5312], [-6.4997, -1.7517, 3.1926], [-4.8891, -3.6487, -3.2038], [-4.8553, -7.1609, -9.5606], [-4.8766, -3.6556, 1.0729], [-4.8668, -7.1757, -5.3448], [-14.6255, -3.6395, -3.2037], [-14.6163, -7.1757, -9.6062], [-3.2685, -9.0591, -7.5285], [-13.0138, -1.726, 3.2243], [-13.002, -9.0332, -11.7472], [-3.2643, -1.7259, -1.0884], [-13.0181, -9.0589, -7.4224], [-13.0006, -1.7847, -5.3398], [-11.3744, -3.6275, -7.4754], [-1.6105, -7.179, -5.3095], [-9.7774, -9.0706, -11.7471], [-9.7482, -1.7847, -9.6112], [-8.1228, -3.6556, -7.4803], [-17.8938, -7.1609, -5.3903]]}}, {"defect": "Al on Hf's site", "stoichiometric": {"effective formation energy, eV": {"r²SCAN": 1.34, "PBEsol": 1.17, "RPBE": 1.19}, "log10 of its share of the sites at 400 °C": {"r²SCAN": -9.6, "PBEsol": -8.3, "RPBE": -8.5}}, "0.2 at.% more Al": {"effective formation energy, eV": {"r²SCAN": 0.0, "PBEsol": 0.0, "RPBE": 0.0}, "log10 of its share of the sites at 400 °C": {"r²SCAN": -2.7, "PBEsol": -2.7, "RPBE": -2.7}}, "0.2 at.% more Hf": {"effective formation energy, eV": {"r²SCAN": 2.68, "PBEsol": 2.35, "RPBE": 2.38}, "log10 of its share of the sites at 400 °C": {"r²SCAN": -16.5, "PBEsol": -14.0, "RPBE": -14.2}}, "r²SCAN relaxation volume": -4.7, "in r²SCAN": {"parts": [{"part": "Al on Hf's site", "neighbours": {"Al": "1 at 2.65, 4 at 2.88, 2 at 3.22", "Hf": "4 at 3.10, 2 at 3.20"}}]}, "structure": {"elements, in order": "Al49Hf47", "positions": [[-16.2491, -6.0948, -3.2038], [-16.2493, -4.6377, -1.0593], [-14.6051, -0.7572, 1.0599], [-14.7836, -10.0444, -5.3183], [-13.0153, -6.1872, -3.2038], [-12.9984, -4.6613, -1.0689], [-11.396, -0.7497, -3.2038], [-11.4043, -10.0524, -9.6145], [-11.3744, -0.7607, 1.0679], [-11.3445, -10.0525, -5.3365], [-11.3523, -0.7497, 5.3396], [-11.3444, -10.0524, -1.0711], [-9.7589, -6.1749, -7.4685], [-9.7502, -4.6307, -5.3405], [-9.7497, -6.1524, -3.2038], [-9.7503, -4.6306, -1.0671], [-9.7589, -6.1748, 1.0609], [-9.7505, -4.6613, 3.2046], [-7.996, -0.7745, -3.2039], [-7.9651, -10.0442, -9.6328], [-8.1435, -0.7572, 1.0759], [-8.1673, -10.0665, -5.329], [-8.1343, -0.7657, 5.3395], [-8.1674, -10.0665, -1.0787], [-6.4997, -6.1865, -7.4807], [-6.4996, -4.6818, -5.3432], [-6.4996, -6.1949, -3.2038], [-6.4997, -4.6818, -1.0644], [-16.2492, -6.1866, -7.4703], [-16.2491, -4.6377, -5.3484], [-5.0033, -0.7742, -3.2038], [-5.0339, -10.0442, -9.6327], [-4.8557, -0.7571, 1.0758], [-4.8319, -10.0665, -5.329], [-14.6145, -0.7657, -3.2038], [-14.5814, -10.0666, -9.6221], [-3.2403, -6.1748, -7.4685], [-3.2491, -4.6305, -5.3405], [-3.2498, -6.1524, -3.2038], [-3.2492, -4.6306, -1.0672], [-12.99, -6.1749, -7.4825], [-12.9985, -4.6613, -5.3388], [-11.3744, -0.7607, -7.4755], [-11.4041, -10.0524, -13.8799], [-9.7335, -6.1872, -11.7471], [-9.7503, -4.6613, -9.6122], [-8.1436, -0.7571, -7.4835], [-7.9653, -10.0443, -13.8616], [-6.4998, -8.7442, -11.7472], [-16.2492, -1.7408, -1.0577], [-14.6235, -3.6495, 1.0637], [-14.6307, -7.1743, -5.3364], [-13.0692, -9.0943, -3.2039], [-12.9908, -1.7858, -1.0756], [-11.3754, -3.6412, -3.2039], [-11.365, -7.1762, -9.623], [-11.3744, -3.6399, 1.0678], [-11.3838, -7.1763, -5.3279], [-1.6238, -3.6412, -3.2038], [-11.3838, -7.1763, -1.0796], [-9.7257, -9.0615, -7.5179], [-9.7197, -1.7145, -5.3069], [-9.7471, -9.0278, -3.2039], [-9.7196, -1.7143, -1.1007], [-9.7258, -9.0614, 1.11], [-9.7579, -1.7859, 3.2112], [-8.1106, -3.6572, -3.2039], [-8.1182, -7.1742, -9.6145], [-8.1253, -3.6494, 1.072], [-8.1305, -7.1803, -5.3368], [-17.8781, -3.64, -3.204], [-8.1305, -7.1803, -1.0708], [-6.4997, -9.0661, -7.3818], [-6.4996, -1.8401, -5.4151], [-6.4997, -9.0872, -3.2038], [-6.4997, -1.84, -0.9925], [-16.2492, -9.0662, -7.5693], [-6.4996, -1.7409, 3.1934], [-4.8887, -3.6569, -3.2038], [-4.8811, -7.1741, -9.6145], [-4.874, -3.6493, 1.0719], [-4.8688, -7.1804, -5.337], [-14.6203, -3.6401, -3.2038], [-14.6183, -7.1804, -9.6141], [-3.2734, -9.0613, -7.5177], [-13.0292, -1.7143, 3.2366], [-13.0015, -9.028, -11.7472], [-3.2795, -1.7144, -1.1008], [-13.0231, -9.0614, -7.4334], [-12.9908, -1.7857, -5.332], [-11.3745, -3.6399, -7.4756], [-1.6154, -7.1762, -5.3279], [-9.6797, -9.094, -11.7471], [-9.7579, -1.7858, -9.6188], [-8.1253, -3.6494, -7.4796], [-17.8678, -7.1741, -5.3363]]}}, {"defect": "Hf on Al's site", "stoichiometric": {"effective formation energy, eV": {"r²SCAN": 1.34, "PBEsol": 1.17, "RPBE": 1.19}, "log10 of its share of the sites at 400 °C": {"r²SCAN": -9.6, "PBEsol": -8.3, "RPBE": -8.5}}, "0.2 at.% more Al": {"effective formation energy, eV": {"r²SCAN": 2.68, "PBEsol": 2.35, "RPBE": 2.38}, "log10 of its share of the sites at 400 °C": {"r²SCAN": -16.5, "PBEsol": -14.0, "RPBE": -14.2}}, "0.2 at.% more Hf": {"effective formation energy, eV": {"r²SCAN": 0.0, "PBEsol": 0.0, "RPBE": 0.0}, "log10 of its share of the sites at 400 °C": {"r²SCAN": -2.7, "PBEsol": -2.7, "RPBE": -2.7}}, "r²SCAN relaxation volume": 8.7, "in r²SCAN": {"parts": [{"part": "Hf on Al's site", "neighbours": {"Al": "2 at 2.73, 2 at 3.18", "Hf": "5 at 2.91, 2 at 3.09"}}]}, "structure": {"elements, in order": "Al47Hf49", "positions": [[-16.2491, -4.6362, -1.0118], [-14.6131, -0.7623, 1.0626], [-14.6073, -10.0806, -5.3601], [-13.0693, -6.1553, -3.2038], [-12.9883, -4.6442, -1.0558], [-11.3553, -0.7584, -3.2037], [-11.3503, -10.0539, -9.6216], [-11.3744, -0.7474, 1.068], [-11.3985, -10.0538, -5.3292], [-11.3935, -0.7583, 5.3396], [-11.3985, -10.0538, -1.0782], [-9.7839, -6.1616, -7.4556], [-9.7702, -4.6541, -5.33], [-9.7371, -6.1731, -3.2038], [-9.7702, -4.6541, -1.0776], [-9.7839, -6.1616, 1.048], [-9.7606, -4.6442, 3.1916], [-8.1589, -0.7679, -3.2038], [-8.1419, -10.0807, -9.5907], [-8.1357, -0.7624, 1.0733], [-8.1343, -10.0606, -5.3325], [-8.1173, -0.7588, 5.3396], [-8.1343, -10.0606, -1.075], [-6.4996, -6.1637, -7.4366], [-6.4997, -4.6436, -5.3229], [-6.4997, -6.1698, -3.2038], [-6.4996, -4.6435, -1.0846], [-16.2491, -6.1637, -7.5144], [-16.249, -4.6362, -5.3958], [-4.8405, -0.7679, -3.2038], [-4.8575, -10.0807, -9.5907], [-4.8636, -0.7623, 1.0733], [-4.865, -10.0606, -5.3325], [-14.6314, -0.7588, -3.2037], [-14.6145, -10.0607, -9.6184], [-3.2156, -6.1616, -7.4556], [-3.2291, -4.6541, -5.3299], [-3.262, -6.1731, -3.2038], [-3.2291, -4.6541, -1.0776], [-12.9651, -6.1616, -7.4953], [-12.9882, -4.6442, -5.3517], [-11.3744, -0.7474, -7.4755], [-11.3503, -10.0539, -13.8726], [-9.6796, -6.1553, -11.7472], [-9.7605, -4.6442, -9.5992], [-8.1357, -0.7623, -7.4808], [-8.1417, -10.0806, -13.9035], [-6.4997, -9.1783, -11.7468], [-16.2492, -1.7476, -1.0481], [-14.613, -3.6434, 1.0989], [-14.5972, -7.1866, -5.4233], [-13.0514, -9.0103, -3.2037], [-12.9975, -1.764, -1.0714], [-11.3858, -3.6593, -3.2037], [-11.3546, -7.1675, -9.6361], [-11.3744, -3.6233, 1.0679], [-11.3943, -7.1674, -5.3147], [-1.6135, -3.6591, -3.2038], [-11.3943, -7.1674, -1.0929], [-9.7561, -9.0493, -7.4588], [-9.7535, -1.7781, -5.3482], [-9.7509, -9.0545, -3.2037], [-9.7536, -1.7781, -1.0593], [-9.7561, -9.0494, 1.0514], [-9.7513, -1.764, 3.2073], [-8.1363, -3.6456, -3.2038], [-8.1516, -7.1867, -9.5275], [-8.1358, -3.6434, 1.037], [-8.1276, -7.1734, -5.3326], [-17.8655, -3.6361, -3.2038], [-8.1276, -7.1734, -1.075], [-6.4997, -9.0664, -7.4433], [-6.4997, -1.756, -5.3334], [-6.4996, -9.0576, -3.2038], [-6.4997, -1.7559, -1.0742], [-16.2492, -9.0664, -7.5076], [-6.4996, -1.7476, 3.184], [-4.8631, -3.6456, -3.2038], [-4.8477, -7.1867, -9.5277], [-4.8634, -3.6434, 1.037], [-4.8717, -7.1733, -5.3325], [-14.6327, -3.6361, -3.2038], [-14.6211, -7.1734, -9.6185], [-3.2431, -9.0493, -7.4589], [-12.9954, -1.778, 3.1952], [-12.9978, -9.0545, -11.7471], [-3.2458, -1.778, -1.0594], [-12.9928, -9.0494, -7.4919], [-12.9975, -1.764, -5.3361], [-11.3744, -3.6233, -7.4755], [-1.605, -7.1674, -5.3148], [-9.6976, -9.0103, -11.7471], [-9.7513, -1.764, -9.6148], [-8.1358, -3.6434, -7.4445], [-17.9012, -7.1865, -5.4235], [-16.2496, -6.2704, -3.2038]]}}, {"defect": "Al interstitial", "stoichiometric": {"effective formation energy, eV": {"r²SCAN": 3.28, "PBEsol": 3.09, "RPBE": 3.05}, "log10 of its share of the sites at 400 °C": {"r²SCAN": -23.4, "PBEsol": -21.9, "RPBE": -21.6}}, "0.2 at.% more Al": {"effective formation energy, eV": {"r²SCAN": 2.61, "PBEsol": 2.51, "RPBE": 2.46}, "log10 of its share of the sites at 400 °C": {"r²SCAN": -19.9, "PBEsol": -19.1, "RPBE": -18.8}}, "0.2 at.% more Hf": {"effective formation energy, eV": {"r²SCAN": 3.95, "PBEsol": 3.68, "RPBE": 3.65}, "log10 of its share of the sites at 400 °C": {"r²SCAN": -26.8, "PBEsol": -24.8, "RPBE": -24.5}}, "r²SCAN relaxation volume": 20.2, "in r²SCAN": {"parts": [{"part": "Al interstitial", "neighbours": {"Al": "2 at 2.38", "Hf": "2 at 2.54, 2 at 2.57"}}]}, "structure": {"elements, in order": "Al49Hf48", "positions": [[-16.2084, -4.6489, -1.0279], [-14.644, -0.76, 1.0642], [-14.5694, -10.093, -5.3617], [-13.0344, -6.1615, -3.2038], [-13.0312, -4.6557, -1.0693], [-11.4518, -0.7984, -3.2038], [-11.4291, -10.0931, -9.5893], [-11.3546, -0.76, 1.0716], [-11.3858, -10.0595, -5.3363], [-11.3824, -0.7429, 5.3396], [-11.3858, -10.0595, -1.0713], [-9.9095, -6.1355, -7.3936], [-9.7559, -4.6236, -5.3129], [-9.7134, -6.1732, -3.2038], [-9.7559, -4.6236, -1.0948], [-9.9094, -6.1355, 0.986], [-9.7903, -4.6488, 3.1636], [-8.1246, -0.7229, -3.2038], [-8.1246, -9.9819, -9.6137], [-8.1245, -0.7754, 1.0556], [-8.1245, -10.069, -5.3343], [-8.1245, -0.7959, 5.3396], [-8.1245, -10.069, -1.0733], [-6.3395, -6.1354, -7.3936], [-6.4932, -4.6236, -5.3128], [-6.5355, -6.1732, -3.2038], [-6.4932, -4.6236, -1.0948], [-16.0892, -6.1354, -7.5574], [-16.2083, -4.6488, -5.3797], [-4.7973, -0.7982, -3.2038], [-4.82, -10.093, -9.5893], [-4.8945, -0.76, 1.0716], [-4.8632, -10.0595, -5.3363], [-14.6163, -0.743, -3.2038], [-14.6128, -10.0596, -9.6147], [-3.2498, -6.1655, -7.4754], [-3.2177, -4.6558, -5.3383], [-3.2147, -6.1616, -3.2038], [-3.2177, -4.6557, -1.0693], [-12.9991, -6.1655, -7.4756], [-13.0313, -4.6557, -5.3384], [-11.3547, -0.76, -7.4792], [-11.4293, -10.0931, -13.9051], [-10.1276, -6.0717, -11.7473], [-9.7902, -4.6489, -9.5713], [-8.1245, -0.7755, -7.4632], [-8.1245, -9.982, -13.8808], [-17.8745, -7.3573, -3.2036], [-15.8711, -6.0722, -3.2039], [-6.3417, -9.2015, -11.7472], [-16.2483, -1.7713, -1.0721], [-14.6011, -3.6202, 1.0956], [-14.6103, -7.2369, -5.4086], [-12.9982, -9.0526, -3.2038], [-13.018, -1.7779, -1.0416], [-11.3978, -3.6668, -3.2038], [-11.388, -7.2371, -9.5425], [-11.3974, -3.6202, 1.0402], [-11.4146, -7.1688, -5.2803], [-1.63, -3.5775, -3.2037], [-11.4146, -7.1688, -1.1272], [-9.7676, -9.0519, -7.452], [-9.7543, -1.7303, -5.308], [-9.7499, -9.0607, -3.2038], [-9.7542, -1.7303, -1.0996], [-9.7676, -9.052, 1.0445], [-9.7503, -1.7711, 3.2079], [-8.1245, -3.608, -3.2038], [-8.1244, -7.0788, -9.2199], [-8.1245, -3.6973, 1.064], [-8.1245, -7.1557, -5.3896], [-17.874, -3.7366, -3.2038], [-8.1245, -7.1557, -1.018], [-6.4814, -9.0518, -7.452], [-6.4948, -1.7303, -5.3079], [-6.499, -9.0608, -3.2038], [-6.4949, -1.7303, -1.0997], [-16.231, -9.0519, -7.4989], [-6.4988, -1.7712, 3.2078], [-4.8513, -3.6666, -3.2038], [-4.8608, -7.237, -9.5424], [-4.8516, -3.6202, 1.0401], [-4.8344, -7.1688, -5.2804], [-14.6191, -3.5777, -3.2037], [-14.584, -7.1689, -9.6705], [-3.2498, -9.0485, -7.4756], [-12.9806, -1.7779, 3.1774], [-13.0004, -9.0528, -11.7471], [-3.2311, -1.7778, -1.0416], [-12.9993, -9.0485, -7.4755], [-13.018, -1.7779, -5.3661], [-11.3974, -3.6202, -7.4479], [-1.6386, -7.237, -5.4085], [-9.9078, -9.2017, -11.7473], [-9.7503, -1.7712, -9.6155], [-8.1245, -3.6974, -7.4717], [-17.8739, -7.0788, -5.7308]]}}, {"defect": "Hf on Al's site and Al interstitial, which the Hf interstitial can turn into", "stoichiometric": {"effective formation energy, eV": {"r²SCAN": 4.06, "PBEsol": 3.78, "RPBE": 3.71}, "log10 of its share of the sites at 400 °C": {"r²SCAN": -28.5, "PBEsol": -26.4, "RPBE": -25.9}}, "0.2 at.% more Al": {"effective formation energy, eV": {"r²SCAN": 4.73, "PBEsol": 4.37, "RPBE": 4.31}, "log10 of its share of the sites at 400 °C": {"r²SCAN": -31.9, "PBEsol": -29.2, "RPBE": -28.8}}, "0.2 at.% more Hf": {"effective formation energy, eV": {"r²SCAN": 3.39, "PBEsol": 3.19, "RPBE": 3.12}, "log10 of its share of the sites at 400 °C": {"r²SCAN": -25.0, "PBEsol": -23.5, "RPBE": -23.0}}, "r²SCAN relaxation volume": 28.7, "in r²SCAN": {"parts": [{"part": "Hf on Al's site", "neighbours": {"Al": "1 at 2.76, 1 at 2.79, 1 at 3.04, 2 at 3.19", "Hf": "2 at 2.94, 3 at 2.96, 2 at 3.16"}}, {"part": "Al interstitial", "neighbours": {"Al": "2 at 2.41", "Hf": "1 at 2.54, 2 at 2.56, 1 at 2.62, 1 at 3.04"}}], "the parts' distances from each other, from an antisite's lattice site": [3.23], "other atoms far off any site, with that distance": [["Hf", 0.62]]}, "structure": {"elements, in order": "Al48Hf49", "positions": [[-16.249, -4.6554, -1.055], [-14.5789, -0.7753, 1.025], [-14.3036, -10.1707, -5.3898], [-13.0697, -6.1314, -3.1966], [-13.0277, -4.6452, -1.0642], [-11.3313, -0.7573, -3.1964], [-11.3317, -10.0554, -9.6196], [-11.4052, -0.7394, 1.0758], [-11.4359, -10.0635, -5.3168], [-11.4173, -0.7573, 5.347], [-11.4169, -10.0554, -1.0764], [-9.7939, -6.1576, -7.4591], [-9.7703, -4.6649, -5.3302], [-9.7236, -6.1751, -3.2031], [-9.7573, -4.6613, -1.0848], [-9.9041, -6.1276, 1.0135], [-9.8498, -4.6062, 3.1823], [-8.1837, -0.7692, -3.1597], [-8.3885, -10.1341, -9.4797], [-8.1699, -0.8004, 1.1122], [-8.1017, -10.0583, -5.328], [-8.1136, -0.7753, 5.3256], [-8.217, -10.08, -1.1211], [-6.4996, -6.1642, -7.4297], [-6.4996, -4.623, -5.3204], [-6.4995, -6.1653, -3.1947], [-6.4995, -4.6189, -1.0702], [-16.2491, -6.1969, -7.5216], [-16.2491, -4.6603, -5.4], [-4.8155, -0.7693, -3.1598], [-4.6106, -10.134, -9.4798], [-4.8292, -0.8004, 1.1122], [-4.8974, -10.0582, -5.3281], [-14.635, -0.7753, -3.2178], [-14.5316, -10.08, -9.6645], [-3.2053, -6.1576, -7.4591], [-3.2288, -4.665, -5.3302], [-3.2756, -6.1752, -3.2031], [-3.2417, -4.6613, -1.0849], [-12.8445, -6.1276, -7.5299], [-12.8987, -4.6061, -5.3611], [-11.3434, -0.7393, -7.4676], [-11.3128, -10.0635, -13.8602], [-9.679, -6.1314, -11.74], [-9.721, -4.6452, -9.6076], [-8.1696, -0.7753, -7.5183], [-8.4449, -10.1705, -13.933], [-16.2489, -8.7805, -5.1113], [-6.4997, -9.282, -11.1655], [-16.2491, -1.7269, -1.0495], [-14.6227, -3.6439, 1.0974], [-14.424, -7.0233, -5.4921], [-13.0653, -8.9541, -3.1698], [-12.9829, -1.7748, -1.0965], [-11.3712, -3.6568, -3.1793], [-11.3421, -7.1767, -9.669], [-11.4075, -3.6013, 1.0341], [-11.3713, -7.1699, -5.2921], [-1.6278, -3.6568, -3.1793], [-11.4065, -7.1767, -1.1256], [-9.8104, -9.0394, -7.3716], [-9.7523, -1.8313, -5.3336], [-9.7813, -9.0669, -3.2344], [-9.7871, -1.8233, -1.0407], [-9.7882, -9.002, 0.9836], [-9.7806, -1.7455, 3.2227], [-8.1322, -3.6385, -3.2038], [-8.1493, -7.2129, -9.4956], [-8.1572, -3.6837, 1.0693], [-8.1283, -7.1727, -5.3341], [-17.8512, -3.666, -3.2573], [-8.1473, -7.1737, -1.0613], [-6.4996, -9.1229, -7.5112], [-6.4996, -1.6936, -5.3423], [-6.4996, -9.0651, -3.1695], [-6.4996, -1.6874, -1.045], [-16.2491, -9.1459, -7.7052], [-6.4995, -1.7685, 3.1758], [-4.8669, -3.6385, -3.2039], [-4.8498, -7.2129, -9.4956], [-4.8419, -3.6837, 1.0694], [-4.8709, -7.1727, -5.3341], [-14.6469, -3.6659, -3.2574], [-14.6013, -7.1737, -9.6047], [-3.1886, -9.0395, -7.3717], [-12.9964, -1.8314, 3.2098], [-12.9673, -9.0669, -11.7778], [-3.212, -1.8233, -1.0407], [-12.9604, -9.0019, -7.5599], [-12.9681, -1.7454, -5.3206], [-11.3411, -3.6012, -7.5093], [-1.6278, -7.17, -5.292], [-9.6835, -8.9541, -11.7131], [-9.7657, -1.7748, -9.6398], [-8.126, -3.6438, -7.4461], [-18.074, -7.0233, -5.492], [-16.249, -6.3863, -3.2457]]}}, {"defect": "Hf on Al's site and Al interstitial, which the Hf interstitial can turn into", "stoichiometric": {"effective formation energy, eV": {"r²SCAN": 4.24, "PBEsol": 3.91, "RPBE": 3.86}, "log10 of its share of the sites at 400 °C": {"r²SCAN": -29.0, "PBEsol": -26.5, "RPBE": -26.1}}, "0.2 at.% more Al": {"effective formation energy, eV": {"r²SCAN": 4.91, "PBEsol": 4.5, "RPBE": 4.45}, "log10 of its share of the sites at 400 °C": {"r²SCAN": -32.4, "PBEsol": -29.3, "RPBE": -29.0}}, "0.2 at.% more Hf": {"effective formation energy, eV": {"r²SCAN": 3.57, "PBEsol": 3.33, "RPBE": 3.26}, "log10 of its share of the sites at 400 °C": {"r²SCAN": -25.5, "PBEsol": -23.7, "RPBE": -23.2}}, "r²SCAN relaxation volume": 28.0, "in r²SCAN": {"parts": [{"part": "Hf on Al's site", "neighbours": {"Al": "1 at 2.77, 1 at 2.79, 1 at 3.03, 1 at 3.05, 1 at 3.25", "Hf": "2 at 2.92, 1 at 2.97, 2 at 3.01, 1 at 3.09, 1 at 3.11"}}, {"part": "Al interstitial", "neighbours": {"Al": "2 at 2.36", "Hf": "1 at 2.52, 1 at 2.68, 1 at 2.83, 1 at 2.84"}}], "the parts' distances from each other, from an antisite's lattice site": [3.16], "other atoms far off any site, with that distance": [["Hf", 0.7], ["Al", 0.65]]}}, {"defect": "Hf interstitial", "stoichiometric": {"effective formation energy, eV": {"r²SCAN": 4.4, "PBEsol": 3.94, "RPBE": 4.09}, "log10 of its share of the sites at 400 °C": {"r²SCAN": -30.8, "PBEsol": -27.3, "RPBE": -28.4}}, "0.2 at.% more Al": {"effective formation energy, eV": {"r²SCAN": 5.07, "PBEsol": 4.52, "RPBE": 4.68}, "log10 of its share of the sites at 400 °C": {"r²SCAN": -34.2, "PBEsol": -30.1, "RPBE": -31.3}}, "0.2 at.% more Hf": {"effective formation energy, eV": {"r²SCAN": 3.73, "PBEsol": 3.35, "RPBE": 3.49}, "log10 of its share of the sites at 400 °C": {"r²SCAN": -27.3, "PBEsol": -24.5, "RPBE": -25.5}}, "r²SCAN relaxation volume": 24.6, "in r²SCAN": {"parts": [{"part": "Hf interstitial", "neighbours": {"Al": "2 at 2.53, 4 at 2.98", "Hf": "2 at 2.72, 1 at 2.82"}}], "other atoms far off any site, with that distance": [["Al", 0.92], ["Al", 0.91]]}}], "run_times": ["r²SCAN relaxation of the crystal, and its stresses in each functional, in our DFT code (4 atoms): 157 s on 16 vCPUs (AMD EPYC).", "r²SCAN relaxation in our DFT code (96 atoms): 23 s on 16 vCPUs (AMD EPYC).", "r²SCAN single point, with a search for lower electronic states, in our DFT code (96 atoms): 517 s on 16 vCPUs (AMD EPYC).", "PBEsol single point, with a search for lower electronic states, in our DFT code (96 atoms): 155 s on 16 vCPUs (Intel Xeon).", "RPBE single point, with a search for lower electronic states, in our DFT code (96 atoms): 271 s on 16 vCPUs (AMD EPYC).", "r²SCAN vibrations in our DFT code, 8 runs (95 to 97 atoms): 13 to 335 s each on one H200.", "search for forms on a learned potential, 6 runs (95 to 97 atoms): 23 to 245 s each on 16 vCPUs (AMD EPYC, Intel Xeon).", "r²SCAN single points on proposed structures in our DFT code, 6 runs (95 to 97 atoms): 44 to 182 s each on 16 vCPUs (AMD EPYC).", "r²SCAN relaxation in our DFT code, 9 runs (95 to 97 atoms): 8 to 12 s each on one H200.", "r²SCAN single point, with a search for lower electronic states, in our DFT code, 8 runs (95 to 97 atoms): 18 to 30 s each on one H200.", "PBEsol single point, with a search for lower electronic states, in our DFT code, 8 runs (95 to 97 atoms): 13 to 18 s each on one H200.", "RPBE single point, with a search for lower electronic states, in our DFT code, 8 runs (95 to 97 atoms): 14 to 17 s each on one H200."]}